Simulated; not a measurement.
{"material": "amorphous Si₆₇Y₁₂Al₁₁La₁₀ oxynitride with 11% N", "family": "silicate, aluminate and oxynitride glasses", "design": {"Al": 11, "Mg": 0, "Sr": 0, "La": 10, "Y": 12, "Sc": 0, "Ta": 0, "Ti": 0, "nitrogen": 11}, "nominal_atomic_percent": {"Si": 24.46, "Y": 4.38, "Al": 4.02, "La": 3.65, "O": 56.51, "N": 6.98}, "method": "One small cell of this glass, which a learned potential quenched from the melt. r²SCAN in the DFT code relaxed the atoms without spin, in a cell whose volume the potential had set, and HSE06 was run on the result. A gap lies between a cell's highest filled and lowest empty levels at Γ, so tail and defect states count. The formation energy is from the elements' crystals and O₂ and N₂ molecules, with no correction. The quench is many orders of magnitude faster than any real melt's, and the glass has no hydrogen or pores, so a deposited film may be denser or lighter. This composition may crystallise, unmix or lose nitrogen when it is really melted.", "check_against_measurements": "None of these values has been checked against measurements.", "atoms_in_the_cell": {"Al": 3, "La": 3, "N": 5, "O": 44, "Si": 19, "Y": 3}, "shows_crystalline_order": false, "formation_energy_ev_per_atom": -2.891, "r2scan_gap_ev": 3.603, "hse06_gap_ev": 4.512, "relaxation": {"converged": true, "steps": 7, "energy_change_ev": -0.118, "largest_force_left_ev_per_angstrom": 0.061}, "structure_from_the_learned_potential": {"cubic_cell_side_angstrom": 10.234, "positions_angstrom": {"Al": [[9.784, 4.843, 2.039], [2.789, 0.792, 4.493], [0.187, 7.509, 0.616]], "La": [[3.322, 1.835, 1.223], [4.828, 5.788, 9.617], [7.451, 6.909, 4.307]], "N": [[10.081, 3.713, 3.416], [8.692, 1.878, 4.893], [2.533, 7.584, 3.136], [8.97, 6.73, 9.933], [0.037, 8.867, 1.913]], "O": [[0.828, 6.075, 1.612], [1.518, 8.144, 9.97], [4.132, 8.148, 9.823], [2.837, 0.122, 8.894], [3.546, 6.032, 1.267], [5.119, 3.322, 1.172], [8.766, 8.361, 5.03], [6.532, 4.813, 5.338], [1.409, 9.88, 4.159], [9.591, 2.453, 8.644], [7.131, 1.984, 0.166], [1.515, 2.649, 0.095], [1.468, 3.734, 5.646], [4.402, 6.214, 4.802], [7.042, 4.721, 0.33], [2.693, 9.877, 1.9], [0.682, 0.534, 7.504], [1.906, 6.86, 5.563], [2.267, 2.239, 3.61], [0.253, 6.882, 7.639], [8.463, 5.187, 7.562], [2.457, 2.651, 7.877], [4.482, 0.578, 4.057], [7.537, 3.084, 2.541], [2.647, 7.988, 7.699], [6.38, 10.18, 8.879], [5.209, 0.25, 0.972], [8.467, 0.273, 7.487], [5.918, 8.63, 3.71], [9.407, 1.18, 2.324], [6.342, 7.091, 0.879], [8.41, 5.985, 2.215], [4.075, 3.899, 6.09], [0.414, 4.762, 9.002], [7.739, 9.789, 1.009], [3.888, 8.687, 5.308], [9.442, 3.756, 0.749], [9.8, 0.207, 9.965], [6.126, 9.904, 6.155], [5.242, 5.906, 7.382], [6.552, 2.09, 7.264], [2.293, 4.813, 3.319], [2.48, 5.31, 7.586], [2.866, 0.815, 6.198]], "Si": [[8.888, 2.431, 3.323], [3.205, 7.344, 4.729], [1.551, 9.052, 2.723], [9.314, 10.154, 1.305], [2.343, 6.07, 2.306], [7.698, 6.22, 0.725], [6.735, 3.264, 1.115], [9.53, 5.872, 8.527], [1.423, 3.598, 4.004], [5.194, 9.58, 4.832], [6.602, 0.432, 0.193], [9.643, 0.847, 8.509], [2.611, 3.871, 6.798], [2.777, 8.688, 9.162], [0.194, 3.37, 9.792], [1.773, 6.751, 7.167], [2.281, 1.031, 7.637], [6.772, 0.524, 7.408], [5.073, 5.203, 5.955]], "Y": [[4.656, 8.472, 1.704], [9.668, 10.19, 5.366], [7.94, 3.425, 6.418]]}}, "structure_relaxed_by_dft": {"cubic_cell_side_angstrom": 10.234, "positions_angstrom": {"Al": [[9.776, 4.851, 2.031], [2.786, 0.793, 4.486], [0.189, 7.509, 0.593]], "La": [[3.329, 1.881, 1.261], [4.861, 5.82, 9.581], [7.465, 6.958, 4.298]], "N": [[10.082, 3.723, 3.407], [8.679, 1.855, 4.878], [2.54, 7.584, 3.133], [8.981, 6.706, 9.932], [0.049, 8.858, 1.905]], "O": [[0.832, 6.076, 1.603], [1.534, 8.143, 9.966], [4.162, 8.182, 9.828], [2.849, 0.101, 8.861], [3.533, 6.03, 1.239], [5.131, 3.319, 1.162], [8.773, 8.385, 5.034], [6.52, 4.809, 5.296], [1.401, 9.896, 4.131], [9.565, 2.467, 8.667], [7.139, 1.984, 0.169], [1.51, 2.68, 0.13], [1.478, 3.712, 5.633], [4.385, 6.221, 4.8], [7.031, 4.736, 0.321], [2.721, 9.868, 1.894], [0.666, 0.555, 7.543], [1.886, 6.866, 5.566], [2.255, 2.233, 3.597], [0.248, 6.869, 7.628], [8.446, 5.16, 7.554], [2.485, 2.638, 7.867], [4.481, 0.583, 4.09], [7.554, 3.1, 2.533], [2.692, 7.922, 7.717], [6.399, 10.16, 8.916], [5.222, 0.272, 1.002], [8.458, 0.301, 7.492], [5.898, 8.638, 3.744], [9.452, 1.202, 2.306], [6.366, 7.113, 0.897], [8.412, 5.997, 2.222], [4.079, 3.881, 6.059], [0.425, 4.762, 8.98], [7.74, 9.807, 1.059], [3.865, 8.685, 5.328], [9.43, 3.786, 0.734], [9.786, 0.201, 9.972], [6.119, 9.875, 6.193], [5.248, 5.868, 7.361], [6.497, 2.065, 7.294], [2.306, 4.803, 3.302], [2.487, 5.284, 7.561], [2.795, 0.79, 6.189]], "Si": [[8.892, 2.423, 3.319], [3.191, 7.344, 4.739], [1.565, 9.062, 2.714], [9.324, 10.162, 1.318], [2.348, 6.068, 2.286], [7.707, 6.215, 0.737], [6.748, 3.271, 1.11], [9.517, 5.851, 8.505], [1.426, 3.597, 3.992], [5.176, 9.58, 4.867], [6.614, 0.441, 0.222], [9.62, 0.863, 8.529], [2.625, 3.852, 6.776], [2.796, 8.679, 9.149], [0.192, 3.384, 9.79], [1.777, 6.717, 7.172], [2.263, 1.027, 7.642], [6.757, 0.512, 7.44], [5.072, 5.187, 5.922]], "Y": [[4.66, 8.502, 1.717], [9.684, 10.201, 5.403], [7.866, 3.397, 6.382]]}}, "run_times": ["a learned potential's quench at 7 K/ps in LAMMPS, 4 melts to a run, 4 runs (400 atoms): 3,786 to 3,868 s each on 4 vCPUs (AMD EPYC).", "a learned potential's quench of 6 small cells in LAMMPS (82 atoms): 195 s on 4 vCPUs (AMD EPYC).", "r²SCAN relaxation, 6 runs (77 to 82 atoms): 39 to 63 s each on 16 vCPUs (Intel Xeon).", "r²SCAN single point, 6 runs (77 to 82 atoms): 9 to 17 s each on 16 vCPUs (Intel Xeon).", "HSE06 single point, 6 runs (77 to 82 atoms): 22 to 28 s each on 16 vCPUs (Intel Xeon)."]}